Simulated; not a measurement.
{"formula": "Ca10(AsO4)6(CO3)", "space_group": "P1", "property": "Bader charges", "method": {"name": "r²SCAN, with Bader's analysis of the density", "program": "our DFT code", "known_error": "In our tests on over 100 crystals, our DFT code's and VASP's mean charges of an element differed by 0.01 e in the median, and by about 0.3 e at most, in perchlorates, where our DFT code's match a calculation with all the electrons."}, "notes": ["Sites are numbered by element in the order of the structure's list, and are given only where an element's atoms differ by 0.05 e or more.", "A Bader charge is not an oxidation state: in a salt it's usually smaller, and in an alloy it also counts how the atoms share the space.", "Our own script averages the atoms' charges, and gives any maximum of the density on a bond between two like atoms of a non-metal or metalloid to those atoms.", "The remaining notes are on the crystal's structure and ground state.", "The gap in r²SCAN is typically 20 to 30% too narrow, by our tests."], "values": {"mean_charges_e": {"Ca": 1.65, "C": 2.37, "As": 2.8, "O": -1.32}, "charges_of_unlike_sites_e": {"O1": -1.33, "O2": -1.32, "O3": -1.36, "O4": -1.31, "O5": -1.31, "O6": -1.3, "O7": -1.34, "O8": -1.3, "O9": -1.32, "O10": -1.31, "O11": -1.35, "O12": -1.31, "O13": -1.33, "O14": -1.31, "O15": -1.32, "O16": -1.32, "O17": -1.33, "O18": -1.32, "O19": -1.31, "O20": -1.33, "O21": -1.33, "O22": -1.31, "O23": -1.32, "O24": -1.33, "O25": -1.33, "O26": -1.31, "O27": -1.3}, "mean_basin_volumes_Å3": {"Ca": 12.2, "C": 2.6, "As": 7.5, "O": 15.2}}, "structure": {"cell": {"a": 6.97, "b": 9.68, "c": 9.926, "alpha": 60.51, "beta": 88.68, "gamma": 88.43}, "sites": [["Ca", "1a", 0, 0, 0], ["Ca", "1a", -0.0003, 0.4894, 0.2498], ["Ca", "1a", 0.0011, 0.7183, 0.532], ["Ca", "1a", 0.2585, 0.3947, 0.9103], ["Ca", "1a", 0.2643, 0.0727, 0.6054], ["Ca", "1a", 0.5141, 0.9684, 0.2826], ["Ca", "1a", 0.5137, 0.4652, 0.5316], ["Ca", "1a", 0.5168, 0.7456, -0.0017], ["Ca", "1a", 0.7516, 0.0711, 0.5717], ["Ca", "1a", 0.7679, 0.4016, 0.9448], ["C", "1a", 0.2619, 0.735, 0.2555], ["As", "1a", 0.0008, 0.3273, 0.6361], ["As", "1a", 0.013, 0.0964, 0.2895], ["As", "1a", 0.0181, 0.7498, 0.8653], ["As", "1a", 0.4993, 0.3643, 0.2288], ["As", "1a", 0.5108, 0.129, 0.8862], ["As", "1a", 0.5073, 0.7086, 0.6595], ["O", "1a", 0.0331, 0.203, 0.3826], ["O", "1a", 0.0279, 0.55, 0.9459], ["O", "1a", 0.1038, 0.6741, 0.3283], ["O", "1a", 0.1914, 0.9601, 0.3456], ["O", "1a", 0.2224, 0.3405, 0.5601], ["O", "1a", 0.2347, 0.8304, 0.8416], ["O", "1a", 0.2602, 0.8284, 0.1101], ["O", "1a", 0.281, 0.1441, 0.9319], ["O", "1a", 0.303, 0.6203, 0.6541], ["O", "1a", 0.3226, 0.5023, 0.1729], ["O", "1a", 0.4245, 0.7048, 0.3247], ["O", "1a", 0.4912, 0.9085, 0.568], ["O", "1a", 0.4823, 0.2591, 0.1334], ["O", "1a", 0.5083, 0.246, 0.422], ["O", "1a", 0.5294, 0.049, 0.7682], ["O", "1a", 0.561, 0.6209, 0.8501], ["O", "1a", 0.5793, 0.3214, 0.7991], ["O", "1a", 0.6505, 0.0174, 0.042], ["O", "1a", 0.6756, 0.6589, 0.5651], ["O", "1a", 0.7033, 0.4688, 0.1602], ["O", "1a", 0.8121, 0.9896, 0.3634], ["O", "1a", 0.8361, 0.4062, 0.4932], ["O", "1a", 0.8745, 0.7841, 0.9865], ["O", "1a", 0.93, 0.8371, 0.6832], ["O", "1a", 0.9607, 0.128, 0.7325], ["O", "1a", 0.998, 0.2071, 0.0952], ["O", "1a", 0.9901, 0.4143, 0.7476]], "relaxed_in": "r²SCAN", "starting_structure": "a guess, made by putting other elements into another crystal's structure, and relaxing or resizing it with learned potentials"}, "ground_state": {"method": "r²SCAN", "program": "our DFT code", "energy_above_hull_meV_per_atom": 0, "magnetic_order": "none"}, "run_times": {"this_property": ["Our DFT code, r²SCAN single point with Bader charges (44 atoms, 72 k-points): 66 s on 16 vCPUs (AMD EPYC)."]}}